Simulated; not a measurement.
{"material": "P2₁2₁2₁ Ag₂GeO₃(001) on P2₁/m Zn₃Mo₂O₉(10-2)", "family": "junctions of semiconductors and insulators", "design": {"substrate": "Zn3Mo2O9", "film": "Ag2GeO3", "fit": 1}, "method": "One abrupt interface between two stoichiometric slabs in vacuum, at 0 K, with the film strained to the substrate. Indices are on the axes of each space group's standard setting. Each crystal was relaxed beforehand in r²SCAN+rVV10 in VASP. The learned potential PET-MAD ranked its faces and endings, and with D3 chose the arrangement, and but for magnetic metals and some other magnets set the film's thinning and inner displacements and each slab's far face, which DFT holds as they are. r²SCAN+rVV10 in our DFT code (PAW, 480 eV, dipole correction) relaxed up to 6 Å on each side of the interface, and the same atoms of each slab alone, for up to three pairs of endings. The values are those of the pair with the highest work of separation less the cost of its two cuts, which is the potential's less what the bare slabs gain in DFT. Band edges are those of the unstrained bulk crystals in HSE06, plus any spin–orbit shift from r²SCAN in VASP, lined up by the atoms' potentials in each slab's middle, and followed to the interface along any field there.", "check_against_measurements": {"summary": "The valence offsets were compared with published measurements on 103 pairs, whatever face was measured, and the conduction offsets on 40, many of them derived from measured gaps. They were 0.91 and 0.93 eV off (root mean square). Half of the valence offsets were within 0.38 eV, but 19 missed by over 1 eV, and the worst by 3.9 eV. Sorted afterwards, those with a face that is said to be made neutral by a partly filled plane, or with a warning of a field, did no better than predicting no change, and those with a gap of over 6 eV were about 1.2 eV off. The work and the dipole are unchecked. About a fifth of the library was added after this comparison: most of its magnets, ordered alloys and semimetals, every crystal of over 24 atoms, and those with Pr, Nd or a noble gas.", "properties": {"valence offset": {"bar": "missed, with a mean error in a change of 0.92 eV, against a bar of 0.35 and 1.76 for predicting no change", "least_change_taken_as_resolved": "0.95 eV"}, "conduction offset": {"bar": "missed, with a mean error in a change of 0.70 eV, against a bar of 0.35 and 1.42 for predicting no change", "least_change_taken_as_resolved": "0.95 eV"}}}, "warnings": ["Only those faces of Zn₃Mo₂O₉ that have small cells were tried, so it may have one of lower energy.", "Nothing tests how far the two crystals would react in time, or whether this interface could be grown. Other faces, endings or oxygen contents can give very different values."], "caution": "Some of these results are doubtful; see the notes after them.", "substrate": {"formula": "Zn3Mo2O9", "space_group": "P2_1/m", "lattice_lengths_A": [7.721, 7.091, 8.348], "face": "(10-2)", "cells_in_the_ending": 1, "outer_planes_before_relaxing": "O₃, Zn at 0.4 Å, MoO at 1.1 Å, MoO₅ at 1.7 Å (the cut goes through a plane of ZnO₆, and leaves it partly filled, with O₃)", "on_the_relaxed_bare_face": "each element's outermost atom lies at a depth of 0.0 Å for O, 0.5 Å for Zn and 0.8 Å for Mo", "hse06_gap_eV": 4.4, "r2scan_rvv10_gap_without_spin_orbit_coupling_eV": 3.17, "spin_orbit_coupling_included": true, "bare_ionisation_energy_eV": 7.97, "bare_electron_affinity_eV": 3.57}, "film": {"formula": "Ag2GeO3", "space_group": "P2_12_12_1", "lattice_lengths_A": [4.652, 6.931, 10.489], "face": "(001)", "cells_in_the_ending": 1, "outer_planes_before_relaxing": "AgO, Ag at 1.1 Å, GeO₂ at 1.8 Å, GeO₂ at 2.9 Å", "on_the_relaxed_bare_face": "each element's outermost atom lies at a depth of 0.0 Å for O, 0.6 Å for Ag and 1.4 Å for Ge", "note": "The lattice lengths are the unstrained crystal's, and the bare levels the strained film's.", "hse06_gap_eV": 1.24, "r2scan_rvv10_gap_without_spin_orbit_coupling_eV": 0.4, "spin_orbit_coupling_included": true, "bare_ionisation_energy_eV": 7.05, "bare_electron_affinity_eV": 5.81}, "fit": "3 cells of Ag₂GeO₃(001) on 1 of Zn₃Mo₂O₉(10-2), with [010] along [010], in 97.7 Å² and 320 atoms; the film is strained by +2.3% and −1.2% in the plane and −0.6% along its normal", "values": {"valence_offset_eV": 1.33, "conduction_offset_eV": -1.83, "work_of_separation_J_per_m2": 1.05, "shortest_distance_across_A": 1.87, "interface_dipole_eV": 0.41, "alignment": "straddling (type I), with the lower conduction edge in Ag₂GeO₃ and the higher valence edge in Ag₂GeO₃"}, "standard_errors": {}, "definitions": {"valence_offset_eV": "The film's valence edge less the substrate's.", "conduction_offset_eV": "The film's conduction edge less the substrate's.", "work_of_separation_J_per_m2": "The energy to part the interface into two relaxed slabs, with the film still strained.", "shortest_distance_across_A": "The shortest distance between an atom of the substrate and one of the film.", "interface_dipole_eV": "How far joining raises the film's levels against the substrate's, from where a common vacuum level puts them."}, "search": ["the learned potential PET-MAD, with D3's dispersion, relaxed 32 placings, and has a work of separation of 1.06 J/m² for this one", "Zn₃Mo₂O₉ ends, before relaxing and in one cell of its face, in O₃, Zn at 0.4 Å, MoO at 1.1 Å, MoO₅ at 1.7 Å (the cut goes through a plane of ZnO₆, and leaves it partly filled, with O₃)", "Ag₂GeO₃ ends, before relaxing and in one cell of its face, in AgO, Ag at 1.1 Å, GeO₂ at 1.8 Å, GeO₂ at 2.9 Å", "Ag₂GeO₃ is chiral, and the search may have laid it in either hand"], "other_endings": [], "bonding": "shortest distance across 1.87 Å (O–Zn, the film's atom first); contacts within 1.17 times their covalent radii and 0.7 Å of both atoms' shortest: O–Zn 3.1 per nm² at 1.87–2.02 Å, Ag–O 5.1 per nm² at 2.19–2.45 Å, Ag–Zn 1.0 per nm² at 2.70 Å", "structure": {"cell_A": [[7.091, 0.0, 0.0], [0.0, 13.782, 0.0], [0.0, 0.0, 60.48]], "symbols": "O O O Zn Mo O Mo O O O O O Zn Zn Zn Zn O O O O O Mo O Mo Zn O O O O O O Zn Mo O Mo O O O O O Zn Zn Zn Zn O O O O O Mo O Mo Zn O O O O O O Zn Mo O Mo O O O O O Zn Zn Zn Zn O O O O O Mo O Mo Zn O O O O O O Zn Mo O Mo O O O O O Zn Zn Zn Zn O O O O O Mo O Mo Zn O O O O O O Zn Mo O Mo O O O O O Zn Zn Zn Zn O O O O O Mo O Mo Zn O O O Ag O Ag Ge O O O O Ge Ag O Ag Ag O Ag Ge O O O O Ge Ag O Ag Ag O Ag Ge O O O O Ge Ag O Ag Ag O Ag Ge O O O O Ge Ag O Ag Ag O Ag Ge O O O O Ge Ag O Ag Ag O Ag Ge O O O O Ge Ag O Ag Ag O Ag Ge O O O O Ge Ag O Ag Ag O Ag Ge O O O O Ge Ag O Ag Ag O Ag Ge O O O O Ge Ag O Ag Ag O Ag Ge O O O O Ge Ag O Ag Ag O Ag Ge O O O O Ge Ag O Ag Ag O Ag Ge O O O O Ge Ag O Ag Ag O Ag Ge O O O O Ge Ag O Ag Ag O Ag Ge O O O O Ge Ag O Ag Ag O Ag Ge O O O O Ge Ag O Ag", "substrate_atoms": 140, "positions_from_the_learned_potential_A": [[1.78, 5.53, 7.01], [0.22, 9.21, 7.05], [3.32, 9.2, 7.06], [5.31, 9.26, 7.49], [1.77, 9.64, 7.85], [1.77, 11.38, 8.06], [1.77, 4.7, 8.47], [5.31, 10.93, 8.44], [5.32, 7.66, 8.58], [1.77, 0.93, 8.69], [0.22, 3.72, 8.58], [3.33, 3.72, 8.59], [5.32, 3.9, 9.04], [3.45, 1.57, 9.17], [0.09, 1.56, 9.17], [1.77, 12.88, 9.27], [6.75, 13.19, 9.48], [3.89, 13.2, 9.49], [5.32, 2.02, 9.5], [1.77, 8.94, 9.47], [1.77, 5.91, 9.74], [5.32, 12.17, 9.69], [5.32, 5.36, 10.26], [5.32, 7.13, 10.25], [1.77, 7.54, 10.81], [1.77, 11.95, 11.04], [6.75, 7.73, 11.1], [3.89, 7.73, 11.09], [0.32, 1.89, 11.25], [3.23, 1.89, 11.25], [5.31, 11.39, 11.27], [5.32, 2.0, 11.48], [1.77, 2.42, 12.13], [1.77, 4.17, 12.18], [1.77, 11.23, 12.63], [5.32, 3.55, 12.66], [5.32, 0.52, 12.71], [1.77, 7.42, 12.78], [0.34, 10.19, 12.85], [3.2, 10.19, 12.85], [5.32, 10.49, 12.99], [3.55, 8.04, 13.23], [0.0, 8.04, 13.23], [1.77, 5.6, 13.48], [6.75, 5.89, 13.62], [3.89, 5.89, 13.62], [5.32, 8.66, 13.68], [1.77, 1.79, 13.75], [1.77, 12.53, 13.81], [5.32, 4.86, 13.84], [5.32, 11.92, 14.31], [5.32, 13.68, 14.36], [1.77, 0.28, 14.99], [1.77, 4.67, 15.18], [6.75, 0.47, 15.25], [3.89, 0.47, 15.25], [0.34, 8.34, 15.38], [3.21, 8.34, 15.38], [5.32, 4.14, 15.44], [5.32, 8.53, 15.63], [1.77, 8.91, 16.26], [1.77, 10.67, 16.31], [1.77, 3.95, 16.79], [5.32, 10.06, 16.81], [5.32, 7.02, 16.87], [1.77, 0.15, 16.94], [0.34, 2.92, 17.01], [3.2, 2.92, 17.01], [5.32, 3.21, 17.14], [3.55, 0.77, 17.39], [0.0, 0.77, 17.39], [1.77, 12.11, 17.63], [6.75, 12.4, 17.77], [3.89, 12.4, 17.77], [5.32, 1.39, 17.84], [1.77, 8.29, 17.91], [1.77, 5.26, 17.97], [5.32, 11.36, 17.99], [5.32, 4.65, 18.47], [5.32, 6.41, 18.52], [1.77, 6.79, 19.15], [1.77, 11.18, 19.34], [6.75, 6.98, 19.4], [3.89, 6.98, 19.4], [0.34, 1.06, 19.53], [3.21, 1.06, 19.53], [5.32, 10.64, 19.59], [5.32, 1.26, 19.78], [1.77, 1.63, 20.42], [1.77, 3.4, 20.47], [1.77, 10.46, 20.94], [5.32, 2.79, 20.97], [5.32, 13.53, 21.03], [1.77, 6.66, 21.1], [0.34, 9.43, 21.16], [3.2, 9.43, 21.16], [5.32, 9.72, 21.3], [3.55, 7.27, 21.55], [0.0, 7.27, 21.55], [1.77, 4.83, 21.79], [6.75, 5.12, 21.93], [3.89, 5.12, 21.93], [5.32, 7.89, 22.0], [1.77, 1.02, 22.07], [1.77, 11.77, 22.12], [5.32, 4.09, 22.15], [5.23, 11.15, 22.61], [5.29, 12.91, 22.67], [1.85, 13.28, 23.4], [1.82, 3.59, 23.27], [6.76, 13.39, 23.6], [3.89, 13.51, 23.53], [0.42, 7.88, 23.59], [3.26, 7.69, 23.79], [5.28, 3.31, 23.73], [5.36, 7.91, 23.92], [1.81, 8.37, 24.57], [1.89, 10.12, 24.68], [1.63, 3.12, 24.94], [5.4, 9.39, 25.14], [5.64, 6.09, 24.64], [1.78, 13.23, 25.41], [0.29, 1.99, 25.18], [3.14, 2.36, 25.52], [5.24, 2.4, 25.43], [3.33, 0.29, 26.25], [6.93, 13.74, 25.58], [1.91, 11.38, 26.19], [6.83, 11.71, 26.33], [3.96, 11.7, 26.27], [5.25, 0.69, 26.34], [1.6, 7.75, 26.21], [1.2, 4.62, 25.75], [5.37, 10.64, 26.4], [5.6, 3.89, 26.68], [5.43, 5.66, 26.34], [1.85, 5.99, 26.94], [6.52, 6.59, 27.36], [3.81, 6.12, 26.74], [5.4, 9.8, 27.92], [5.92, 10.92, 52.85], [4.18, 12.02, 53.47], [0.26, 13.22, 52.03], [3.84, 12.85, 52.04], [2.44, 9.39, 51.98], [5.26, 9.06, 51.41], [0.52, 11.17, 51.07], [3.39, 11.77, 50.64], [2.1, 10.57, 50.68], [5.51, 10.41, 49.84], [2.1, 9.87, 49.05], [0.39, 13.04, 48.89], [3.87, 8.6, 48.43], [5.69, 11.8, 48.26], [2.07, 11.3, 47.31], [5.64, 11.0, 46.7], [7.02, 9.86, 46.68], [4.11, 10.27, 46.42], [1.76, 12.51, 45.59], [5.96, 12.17, 45.39], [0.24, 8.71, 45.34], [3.82, 9.01, 44.74], [0.13, 9.51, 43.79], [1.9, 10.95, 43.68], [5.45, 10.8, 43.15], [3.71, 12.25, 43.05], [0.24, 12.76, 42.1], [3.76, 13.05, 41.49], [2.38, 9.61, 41.47], [5.29, 9.19, 41.21], [0.55, 11.55, 40.38], [3.45, 11.89, 40.18], [2.07, 10.75, 40.13], [5.58, 10.45, 39.53], [2.18, 9.95, 38.58], [0.41, 13.1, 38.46], [3.95, 8.66, 37.95], [5.69, 11.8, 37.83], [2.07, 11.3, 36.89], [5.64, 11.0, 36.28], [7.02, 9.86, 36.26], [4.11, 10.27, 36.0], [1.76, 12.51, 35.16], [5.96, 12.17, 34.97], [0.24, 8.71, 34.92], [3.82, 9.01, 34.32], [0.2, 9.65, 33.45], [2.03, 10.99, 33.11], [5.49, 10.85, 32.79], [3.81, 12.31, 32.52], [0.37, 12.9, 31.66], [3.94, 13.08, 30.93], [2.41, 9.62, 30.7], [5.27, 8.89, 30.85], [0.89, 11.82, 29.87], [3.77, 11.85, 29.65], [2.31, 10.88, 29.43], [6.23, 10.6, 30.05], [2.0, 10.29, 27.84], [0.6, 13.23, 28.1], [5.92, 6.32, 52.85], [4.18, 7.43, 53.47], [0.26, 8.63, 52.03], [3.84, 8.25, 52.04], [2.44, 4.79, 51.98], [5.26, 4.47, 51.41], [0.52, 6.58, 51.07], [3.39, 7.17, 50.64], [2.1, 5.98, 50.68], [5.51, 5.82, 49.84], [2.1, 5.28, 49.05], [0.39, 8.45, 48.89], [3.87, 4.0, 48.43], [5.69, 7.21, 48.26], [2.07, 6.71, 47.31], [5.64, 6.41, 46.7], [7.02, 5.26, 46.68], [4.11, 5.68, 46.42], [1.76, 7.92, 45.59], [5.96, 7.57, 45.39], [0.24, 4.12, 45.34], [3.82, 4.41, 44.74], [0.13, 4.91, 43.79], [1.9, 6.36, 43.68], [5.45, 6.21, 43.15], [3.71, 7.66, 43.05], [0.24, 8.16, 42.1], [3.76, 8.46, 41.49], [2.38, 5.02, 41.47], [5.29, 4.59, 41.21], [0.55, 6.95, 40.38], [3.45, 7.29, 40.18], [2.07, 6.16, 40.13], [5.58, 5.86, 39.53], [2.18, 5.36, 38.58], [0.41, 8.51, 38.46], [3.95, 4.07, 37.95], [5.69, 7.21, 37.83], [2.07, 6.71, 36.89], [5.64, 6.41, 36.28], [7.02, 5.26, 36.26], [4.11, 5.68, 36.0], [1.76, 7.92, 35.16], [5.96, 7.57, 34.97], [0.24, 4.12, 34.92], [3.82, 4.41, 34.32], [0.11, 4.91, 33.38], [1.86, 6.3, 33.3], [5.37, 6.26, 32.72], [3.48, 7.72, 32.61], [0.34, 8.24, 31.84], [3.65, 8.38, 30.99], [2.43, 4.87, 31.22], [5.34, 4.6, 30.97], [0.61, 6.96, 30.21], [3.37, 7.1, 29.77], [1.99, 5.97, 29.9], [5.61, 6.31, 29.49], [1.72, 5.0, 28.52], [0.46, 8.58, 28.35], [5.92, 1.73, 52.85], [4.18, 2.84, 53.47], [0.26, 4.03, 52.03], [3.84, 3.66, 52.04], [2.44, 0.2, 51.98], [5.26, 13.65, 51.41], [0.52, 1.98, 51.07], [3.39, 2.58, 50.64], [2.1, 1.38, 50.68], [5.51, 1.22, 49.84], [2.1, 0.69, 49.05], [0.39, 3.85, 48.89], [3.87, 13.19, 48.43], [5.69, 2.62, 48.26], [2.07, 2.11, 47.31], [5.64, 1.81, 46.7], [7.02, 0.67, 46.68], [4.11, 1.09, 46.42], [1.76, 3.32, 45.59], [5.96, 2.98, 45.39], [0.24, 13.3, 45.34], [3.82, 13.6, 44.74], [0.13, 0.32, 43.79], [1.9, 1.77, 43.68], [5.45, 1.61, 43.15], [3.71, 3.06, 43.05], [0.24, 3.57, 42.1], [3.76, 3.87, 41.49], [2.38, 0.42, 41.47], [5.29, 13.78, 41.21], [0.55, 2.36, 40.38], [3.45, 2.7, 40.18], [2.07, 1.56, 40.13], [5.58, 1.26, 39.53], [2.18, 0.76, 38.58], [0.41, 3.91, 38.46], [3.95, 13.26, 37.95], [5.69, 2.62, 37.83], [2.07, 2.11, 36.89], [5.64, 1.81, 36.28], [7.02, 0.67, 36.26], [4.11, 1.09, 36.0], [1.76, 3.32, 35.16], [5.96, 2.98, 34.97], [0.24, 13.3, 34.92], [3.82, 13.6, 34.32], [0.17, 0.37, 33.4], [1.94, 1.73, 33.18], [5.47, 1.56, 32.73], [3.73, 2.95, 32.66], [0.26, 3.48, 31.64], [3.84, 3.77, 31.11], [2.54, 0.39, 30.88], [5.42, 0.14, 30.62], [0.72, 2.19, 29.91], [3.64, 2.7, 29.72], [2.29, 1.56, 29.55], [5.38, 0.85, 28.54], [2.45, 0.74, 28.03], [6.87, 3.36, 28.39]], "relaxed_positions_A": [[1.78, 5.53, 7.01], [0.22, 9.21, 7.05], [3.32, 9.2, 7.06], [5.31, 9.26, 7.49], [1.77, 9.64, 7.85], [1.77, 11.38, 8.06], [1.77, 4.7, 8.47], [5.31, 10.93, 8.44], [5.32, 7.66, 8.58], [1.77, 0.93, 8.69], [0.22, 3.72, 8.58], [3.33, 3.72, 8.59], [5.32, 3.9, 9.04], [3.45, 1.57, 9.17], [0.09, 1.56, 9.17], [1.77, 12.88, 9.27], [6.75, 13.19, 9.48], [3.89, 13.2, 9.49], [5.32, 2.02, 9.5], [1.77, 8.94, 9.47], [1.77, 5.91, 9.74], [5.32, 12.17, 9.69], [5.32, 5.36, 10.26], [5.32, 7.13, 10.25], [1.77, 7.54, 10.81], [1.77, 11.95, 11.04], [6.75, 7.73, 11.1], [3.89, 7.73, 11.09], [0.32, 1.89, 11.25], [3.23, 1.89, 11.25], [5.31, 11.39, 11.27], [5.32, 2.0, 11.48], [1.77, 2.42, 12.13], [1.77, 4.17, 12.18], [1.77, 11.23, 12.63], [5.32, 3.55, 12.66], [5.32, 0.52, 12.71], [1.77, 7.42, 12.78], [0.34, 10.19, 12.85], [3.2, 10.19, 12.85], [5.32, 10.49, 12.99], [3.55, 8.04, 13.23], [0.0, 8.04, 13.23], [1.77, 5.6, 13.48], [6.75, 5.89, 13.62], [3.89, 5.89, 13.62], [5.32, 8.66, 13.68], [1.77, 1.79, 13.75], [1.77, 12.53, 13.81], [5.32, 4.86, 13.84], [5.32, 11.92, 14.31], [5.32, 13.68, 14.36], [1.77, 0.28, 14.99], [1.77, 4.67, 15.18], [6.75, 0.47, 15.25], [3.89, 0.47, 15.25], [0.34, 8.34, 15.38], [3.21, 8.34, 15.38], [5.32, 4.14, 15.44], [5.32, 8.53, 15.63], [1.77, 8.91, 16.26], [1.77, 10.67, 16.31], [1.77, 3.95, 16.79], [5.32, 10.06, 16.81], [5.32, 7.02, 16.87], [1.77, 0.15, 16.94], [0.34, 2.92, 17.01], [3.2, 2.92, 17.01], [5.32, 3.21, 17.14], [3.55, 0.77, 17.39], [0.0, 0.77, 17.39], [1.77, 12.11, 17.63], [6.75, 12.4, 17.77], [3.89, 12.4, 17.77], [5.32, 1.39, 17.84], [1.77, 8.29, 17.91], [1.77, 5.26, 17.97], [5.32, 11.36, 17.99], [5.32, 4.65, 18.47], [5.32, 6.41, 18.52], [1.77, 6.79, 19.15], [1.77, 11.18, 19.34], [6.75, 6.98, 19.4], [3.89, 6.98, 19.4], [0.34, 1.06, 19.53], [3.21, 1.06, 19.53], [5.32, 10.64, 19.59], [5.32, 1.26, 19.78], [1.77, 1.63, 20.42], [1.77, 3.4, 20.47], [1.77, 10.46, 20.94], [5.32, 2.79, 20.97], [5.32, 13.53, 21.03], [1.77, 6.66, 21.1], [0.34, 9.43, 21.16], [3.2, 9.43, 21.16], [5.32, 9.72, 21.3], [3.55, 7.27, 21.55], [0.0, 7.27, 21.55], [1.77, 4.83, 21.79], [6.75, 5.12, 21.93], [3.89, 5.12, 21.93], [5.32, 7.89, 22.0], [1.77, 1.02, 22.07], [1.78, 11.77, 22.12], [5.32, 4.09, 22.15], [5.23, 11.15, 22.62], [5.29, 12.91, 22.67], [1.85, 13.28, 23.39], [1.82, 3.6, 23.28], [6.76, 13.39, 23.59], [3.89, 13.52, 23.54], [0.41, 7.88, 23.59], [3.25, 7.71, 23.78], [5.28, 3.31, 23.73], [5.36, 7.91, 23.92], [1.81, 8.39, 24.55], [1.88, 10.14, 24.65], [1.63, 3.14, 24.95], [5.39, 9.39, 25.15], [5.61, 6.1, 24.64], [1.78, 13.23, 25.39], [0.28, 2.01, 25.18], [3.13, 2.37, 25.53], [5.24, 2.42, 25.44], [3.32, 0.29, 26.25], [6.93, 13.75, 25.58], [1.9, 11.39, 26.19], [6.82, 11.72, 26.32], [3.95, 11.71, 26.29], [5.24, 0.7, 26.34], [1.61, 7.79, 26.2], [1.21, 4.64, 25.76], [5.36, 10.64, 26.4], [5.58, 3.92, 26.69], [5.4, 5.68, 26.34], [1.81, 6.04, 26.97], [6.52, 6.63, 27.34], [3.78, 6.16, 26.76], [5.4, 9.82, 27.93], [5.93, 10.9, 52.83], [4.18, 12.0, 53.46], [0.26, 13.2, 52.02], [3.84, 12.82, 52.02], [2.44, 9.36, 51.96], [5.26, 9.04, 51.39], [0.52, 11.15, 51.06], [3.39, 11.75, 50.62], [2.1, 10.55, 50.66], [5.51, 10.39, 49.82], [2.1, 9.85, 49.04], [0.39, 13.02, 48.87], [3.87, 8.58, 48.41], [5.69, 11.78, 48.24], [2.07, 11.28, 47.29], [5.64, 10.98, 46.68], [7.02, 9.83, 46.66], [4.11, 10.25, 46.4], [1.76, 12.49, 45.57], [5.96, 12.15, 45.37], [0.24, 8.69, 45.33], [3.82, 8.99, 44.72], [0.13, 9.49, 43.78], [1.9, 10.93, 43.66], [5.45, 10.78, 43.13], [3.71, 12.23, 43.03], [0.24, 12.73, 42.08], [3.76, 13.03, 41.47], [2.38, 9.59, 41.45], [5.29, 9.17, 41.19], [0.55, 11.52, 40.36], [3.45, 11.87, 40.16], [2.07, 10.73, 40.12], [5.58, 10.43, 39.51], [2.18, 9.93, 38.57], [0.41, 13.08, 38.44], [3.95, 8.64, 37.93], [5.69, 11.78, 37.82], [2.07, 11.28, 36.87], [5.64, 10.98, 36.26], [7.02, 9.83, 36.24], [4.11, 10.25, 35.98], [1.76, 12.49, 35.15], [5.96, 12.15, 34.95], [0.24, 8.69, 34.91], [3.82, 8.99, 34.3], [0.2, 9.64, 33.44], [2.05, 10.98, 33.11], [5.49, 10.83, 32.8], [3.83, 12.29, 32.48], [0.38, 12.88, 31.65], [3.95, 13.07, 30.91], [2.44, 9.6, 30.68], [5.31, 8.83, 30.73], [0.91, 11.81, 29.88], [3.78, 11.86, 29.61], [2.33, 10.86, 29.43], [6.25, 10.59, 30.09], [1.99, 10.29, 27.83], [0.58, 13.2, 28.12], [5.93, 6.3, 52.83], [4.18, 7.41, 53.46], [0.26, 8.61, 52.02], [3.84, 8.23, 52.02], [2.44, 4.77, 51.96], [5.26, 4.44, 51.39], [0.52, 6.56, 51.06], [3.39, 7.15, 50.62], [2.1, 5.96, 50.66], [5.51, 5.79, 49.82], [2.1, 5.26, 49.04], [0.39, 8.42, 48.87], [3.87, 3.98, 48.41], [5.69, 7.19, 48.24], [2.07, 6.68, 47.29], [5.64, 6.39, 46.68], [7.02, 5.24, 46.66], [4.11, 5.66, 46.4], [1.76, 7.89, 45.57], [5.96, 7.55, 45.37], [0.24, 4.09, 45.33], [3.82, 4.39, 44.72], [0.13, 4.89, 43.78], [1.9, 6.34, 43.66], [5.45, 6.19, 43.13], [3.71, 7.63, 43.03], [0.24, 8.14, 42.08], [3.76, 8.44, 41.47], [2.38, 4.99, 41.45], [5.29, 4.57, 41.19], [0.55, 6.93, 40.36], [3.45, 7.27, 40.16], [2.07, 6.14, 40.12], [5.58, 5.84, 39.51], [2.18, 5.34, 38.57], [0.41, 8.48, 38.44], [3.95, 4.05, 37.93], [5.69, 7.19, 37.82], [2.07, 6.68, 36.87], [5.64, 6.39, 36.26], [7.02, 5.24, 36.24], [4.11, 5.66, 35.98], [1.76, 7.89, 35.15], [5.96, 7.55, 34.95], [0.24, 4.09, 34.91], [3.82, 4.39, 34.3], [0.13, 4.89, 33.36], [1.88, 6.31, 33.29], [5.4, 6.25, 32.72], [3.53, 7.71, 32.58], [0.33, 8.24, 31.83], [3.69, 8.35, 30.95], [2.42, 4.85, 31.23], [5.33, 4.6, 30.96], [0.59, 6.94, 30.22], [3.37, 7.06, 29.75], [1.98, 5.96, 29.91], [5.63, 6.15, 29.4], [1.7, 4.99, 28.52], [0.44, 8.58, 28.39], [5.93, 1.71, 52.83], [4.18, 2.81, 53.46], [0.26, 4.01, 52.02], [3.84, 3.64, 52.02], [2.44, 0.18, 51.96], [5.26, 13.63, 51.39], [0.52, 1.96, 51.06], [3.39, 2.56, 50.62], [2.1, 1.36, 50.66], [5.51, 1.2, 49.82], [2.1, 0.66, 49.04], [0.39, 3.83, 48.87], [3.87, 13.17, 48.41], [5.69, 2.6, 48.24], [2.07, 2.09, 47.29], [5.64, 1.79, 46.68], [7.02, 0.65, 46.66], [4.11, 1.06, 46.4], [1.76, 3.3, 45.57], [5.96, 2.96, 45.37], [0.24, 13.28, 45.33], [3.82, 13.58, 44.72], [0.13, 0.3, 43.78], [1.9, 1.74, 43.66], [5.45, 1.59, 43.13], [3.71, 3.04, 43.03], [0.24, 3.55, 42.08], [3.76, 3.84, 41.47], [2.38, 0.4, 41.45], [5.29, 13.76, 41.19], [0.55, 2.34, 40.36], [3.45, 2.68, 40.16], [2.07, 1.54, 40.12], [5.58, 1.24, 39.51], [2.18, 0.74, 38.57], [0.41, 3.89, 38.44], [3.95, 13.23, 37.93], [5.69, 2.6, 37.82], [2.07, 2.09, 36.87], [5.64, 1.79, 36.26], [7.02, 0.65, 36.24], [4.11, 1.06, 35.98], [1.76, 3.3, 35.15], [5.96, 2.96, 34.95], [0.24, 13.28, 34.91], [3.82, 13.58, 34.3], [0.17, 0.36, 33.39], [1.94, 1.72, 33.18], [5.48, 1.54, 32.72], [3.74, 2.91, 32.64], [0.26, 3.46, 31.63], [3.84, 3.76, 31.1], [2.55, 0.38, 30.87], [5.44, 0.13, 30.6], [0.71, 2.17, 29.9], [3.63, 2.7, 29.69], [2.29, 1.55, 29.53], [5.39, 0.84, 28.54], [2.42, 0.72, 28.0], [6.83, 3.4, 28.42]], "largest_force_eV_per_A": 0.049}, "notes_on_the_results": {"warnings": ["Zn₃Mo₂O₉'s bare levels, and so the dipole, are those of its partly filled plane, and may be far from a real surface's. So may the line-up, where the crystals hardly bond.", "The joined cell has rearranged, moving an atom of Ag in Ag₂GeO₃ by 1.2 Å, and another search could end elsewhere."]}, "run_times": ["structure search with the learned potential PET-MAD and D3 (320 atoms): 1,232 s on 16 vCPUs (AMD EPYC).", "r²SCAN+rVV10 potentials and edges of a bulk crystal in our DFT code, 2 runs (24 to 28 atoms): 9 to 10 s each on 16 vCPUs (AMD EPYC).", "HSE06 band edges of a bulk crystal in our DFT code, 2 runs (24 to 28 atoms): 12 to 21 s each on 60 vCPUs (AMD EPYC).", "r²SCAN+rVV10 relaxation of a slab in our DFT code, 3 runs (140 to 320 atoms): 134 to 1,088 s each on 16 vCPUs (AMD EPYC).", "r²SCAN+rVV10 single point of a slab in our DFT code (320 atoms): 431 s on 60 vCPUs (Intel Xeon).", "r²SCAN+rVV10 single point of a slab in our DFT code, 2 runs (140 to 180 atoms): 102 to 213 s each on 16 vCPUs (AMD EPYC)."]}